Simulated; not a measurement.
{"series": "Diffusion of Au along the Σ3 (112)[1-10] symmetric tilt boundary of metals", "what_changes": "the host", "about": "These values are gathered from the members' own records, and the series may have further members that aren't given here. A pair of members is compared in the methods that have both. The methods disagree on it if two put it in opposite orders, each by more than any stated margin, and it's otherwise too close to tell if one is within that margin. Signs are counted likewise. A percentage is null where the mean size is within the margin. Agreement between methods doesn't show that they're right.", "quantities": [{"quantity": "activation energy in the easiest direction, in eV", "methods_and_checks": ["r²SCAN forms and saddles in the DFT code, from a learned potential's search, with the other methods as single points on those structures, scaled to their own lattices. They're at 0 K, with one defect in a small periodic cell. Each activation energy counts from the lowest state in its own cell, so a boundary that binds the mover can have a higher one than the crystal and still carry more. H, B, C, N and O were made to travel only as interstitials. This sort missed its lab check, of activation energies in metals. Differences between guests in one metal were off by 0.41 eV, or 148% of their measured size. Differences between metals' self-diffusion were off by 0.50 eV, or 54% of their measured size. Most guests' measurements are of the triple product, which includes segregation, and were compared with the route's top over the guest in the perfect crystal. The median of three of our higher-energy boundaries stood for a polycrystal. Each was taken in its easiest direction, though a real polycrystal needs the harder ones too."], "members": [{"member": "Cu (fcc)", "note": "For Au as an interstitial, or on a site beside an interstitial Cu atom, at the boundary: in its lowest form the two sides have sheared by 0.6 Å, which one defect couldn't do to a wide boundary, so its energy depends on the cell's coverage.", "r²SCAN": 1.31, "PBEsol": 1.41, "RPBE": 1.11}, {"member": "Mo (bcc)", "r²SCAN": 3.72, "PBEsol": 3.64, "RPBE": 3.34}], "agreement": {"margin": 0.05, "all methods": {"on_each_member's_sign": {"agree": 2, "disagree": 0}, "on_each_pair's_order": {"agree": 1, "disagree": 0}}, "PBEsol against r²SCAN": {"on_each_member's_sign": {"agree": 2, "disagree": 0}, "on_each_pair's_order": {"agree": 1, "disagree": 0}, "mean_difference": 0.01, "mean_absolute_difference_as_percent_of_the_mean_size": 3.6, "mean_absolute_difference_in_changes_between_members_as_percent_of_their_mean_size": 7.5}, "RPBE against r²SCAN": {"on_each_member's_sign": {"agree": 2, "disagree": 0}, "on_each_pair's_order": {"agree": 1, "disagree": 0}, "mean_difference": -0.29, "mean_absolute_difference_as_percent_of_the_mean_size": 11.5, "mean_absolute_difference_in_changes_between_members_as_percent_of_their_mean_size": 7.5}}}, {"quantity": "segregation energy of the lowest state, in eV (negative where it's bound)", "methods_and_checks": ["r²SCAN forms and saddles in the DFT code, from a learned potential's search, with the other methods as single points on those structures, scaled to their own lattices. They're at 0 K, with one defect in a small periodic cell. Each activation energy counts from the lowest state in its own cell, so a boundary that binds the mover can have a higher one than the crystal and still carry more. H, B, C, N and O were made to travel only as interstitials. This sort missed its lab check, of activation energies in metals. Differences between guests in one metal were off by 0.41 eV, or 148% of their measured size. Differences between metals' self-diffusion were off by 0.50 eV, or 54% of their measured size. Most guests' measurements are of the triple product, which includes segregation, and were compared with the route's top over the guest in the perfect crystal. The median of three of our higher-energy boundaries stood for a polycrystal. Each was taken in its easiest direction, though a real polycrystal needs the harder ones too."], "members": [{"member": "Cu (fcc)", "note": "For Au as an interstitial, or on a site beside an interstitial Cu atom, at the boundary: in its lowest form the two sides have sheared by 0.6 Å, which one defect couldn't do to a wide boundary, so its energy depends on the cell's coverage.", "r²SCAN": -0.23, "PBEsol": -0.23, "RPBE": -0.18}, {"member": "Mo (bcc)", "r²SCAN": -0.54, "PBEsol": -0.52, "RPBE": -0.5}], "agreement": {"margin": 0.05, "all methods": {"on_each_member's_sign": {"agree": 2, "disagree": 0}, "on_each_pair's_order": {"agree": 1, "disagree": 0}}, "PBEsol against r²SCAN": {"on_each_member's_sign": {"agree": 2, "disagree": 0}, "on_each_pair's_order": {"agree": 1, "disagree": 0}, "mean_difference": 0.01, "mean_absolute_difference_as_percent_of_the_mean_size": 2.6, "mean_absolute_difference_in_changes_between_members_as_percent_of_their_mean_size": 6.5}, "RPBE against r²SCAN": {"on_each_member's_sign": {"agree": 2, "disagree": 0}, "on_each_pair's_order": {"agree": 1, "disagree": 0}, "mean_difference": 0.045, "mean_absolute_difference_as_percent_of_the_mean_size": 11.7, "mean_absolute_difference_in_changes_between_members_as_percent_of_their_mean_size": 3.2}}}, {"quantity": "activation energy in the easiest direction less the perfect crystal's, in eV", "methods_and_checks": ["r²SCAN forms and saddles in the DFT code, from a learned potential's search, with the other methods as single points on those structures, scaled to their own lattices. They're at 0 K, with one defect in a small periodic cell. Each activation energy counts from the lowest state in its own cell, so a boundary that binds the mover can have a higher one than the crystal and still carry more. H, B, C, N and O were made to travel only as interstitials. This sort missed its lab check, of activation energies in metals. Differences between guests in one metal were off by 0.41 eV, or 148% of their measured size. Differences between metals' self-diffusion were off by 0.50 eV, or 54% of their measured size. Most guests' measurements are of the triple product, which includes segregation, and were compared with the route's top over the guest in the perfect crystal. The median of three of our higher-energy boundaries stood for a polycrystal. Each was taken in its easiest direction, though a real polycrystal needs the harder ones too."], "members": [{"member": "Cu (fcc)", "note": "For Au as an interstitial, or on a site beside an interstitial Cu atom, at the boundary: in its lowest form the two sides have sheared by 0.6 Å, which one defect couldn't do to a wide boundary, so its energy depends on the cell's coverage.", "r²SCAN": -0.49, "PBEsol": -0.52, "RPBE": -0.46}, {"member": "Mo (bcc)", "r²SCAN": -0.1, "PBEsol": -0.01, "RPBE": -0.06}], "agreement": {"margin": 0.05, "all methods": {"on_each_member's_sign": {"agree": 1, "disagree": 0, "too_close_to_tell": 1}, "on_each_pair's_order": {"agree": 1, "disagree": 0}}, "PBEsol against r²SCAN": {"on_each_member's_sign": {"agree": 1, "disagree": 0, "too_close_to_tell": 1}, "on_each_pair's_order": {"agree": 1, "disagree": 0}, "mean_difference": 0.03, "mean_absolute_difference_as_percent_of_the_mean_size": 20.3, "mean_absolute_difference_in_changes_between_members_as_percent_of_their_mean_size": 30.8}, "RPBE against r²SCAN": {"on_each_member's_sign": {"agree": 2, "disagree": 0}, "on_each_pair's_order": {"agree": 1, "disagree": 0}, "mean_difference": 0.035, "mean_absolute_difference_as_percent_of_the_mean_size": 11.9, "mean_absolute_difference_in_changes_between_members_as_percent_of_their_mean_size": 2.6}}}, {"quantity": "activation energy of that mover's dilute flux in the easiest direction less the perfect crystal's, in eV (with the segregation energy counted)", "methods_and_checks": ["r²SCAN forms and saddles in the DFT code, from a learned potential's search, with the other methods as single points on those structures, scaled to their own lattices. They're at 0 K, with one defect in a small periodic cell. Each activation energy counts from the lowest state in its own cell, so a boundary that binds the mover can have a higher one than the crystal and still carry more. H, B, C, N and O were made to travel only as interstitials. This sort missed its lab check, of activation energies in metals. Differences between guests in one metal were off by 0.41 eV, or 148% of their measured size. Differences between metals' self-diffusion were off by 0.50 eV, or 54% of their measured size. Most guests' measurements are of the triple product, which includes segregation, and were compared with the route's top over the guest in the perfect crystal. The median of three of our higher-energy boundaries stood for a polycrystal. Each was taken in its easiest direction, though a real polycrystal needs the harder ones too."], "members": [{"member": "Cu (fcc)", "note": "For Au as an interstitial, or on a site beside an interstitial Cu atom, at the boundary: in its lowest form the two sides have sheared by 0.6 Å, which one defect couldn't do to a wide boundary, so its energy depends on the cell's coverage.", "r²SCAN": -0.72, "PBEsol": -0.75, "RPBE": -0.64}, {"member": "Mo (bcc)", "r²SCAN": -0.64, "PBEsol": -0.53, "RPBE": -0.55}], "agreement": {"margin": 0.05, "all methods": {"on_each_member's_sign": {"agree": 2, "disagree": 0}, "on_each_pair's_order": {"agree": 1, "disagree": 0}}, "PBEsol against r²SCAN": {"on_each_member's_sign": {"agree": 2, "disagree": 0}, "on_each_pair's_order": {"agree": 1, "disagree": 0}, "mean_difference": 0.04, "mean_absolute_difference_as_percent_of_the_mean_size": 10.3, "mean_absolute_difference_in_changes_between_members_as_percent_of_their_mean_size": 175.0}, "RPBE against r²SCAN": {"on_each_member's_sign": {"agree": 2, "disagree": 0}, "on_each_pair's_order": {"agree": 1, "disagree": 0}, "mean_difference": 0.085, "mean_absolute_difference_as_percent_of_the_mean_size": 12.5, "mean_absolute_difference_in_changes_between_members_as_percent_of_their_mean_size": 12.5}}}]}